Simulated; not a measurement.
{"formula": "Ba3Al4", "space_group": "Immm", "property": "magnetic ordering temperature, exchange couplings and magnons", "method": {"name": "r²SCAN linear response, with a classical Monte Carlo", "program": "The DFT code and UppASD 6.0.2"}, "notes": ["The spins are turned slightly, with all the electrons free to relax, and the energy is mapped on E = −Σ J e·e over pairs of unit vectors, so a positive J favours parallel spins.", "The response is on a k-mesh of 480 points, with 82 empty bands and a smearing of 0.1 eV.", "The model leaves out anisotropy, which can hold a collinear order against a small gain.", "The Curie–Weiss temperature is much rougher than an ordering temperature, and can have the wrong sign where couplings compete.", "A coupling's neighbours are the number of such pairs that an atom of its first site has, on average.", "An element's sites are numbered as they come in the structure."], "caution": "Some of these results are doubtful; see the notes after them.", "values": {"curie_temperature_K": null, "mean_field_temperature_K": null, "curie_weiss_temperature_K": 27, "model_keeps_the_order": false, "magnon_bandwidth_meV": null, "mean_spins_with_what_they_induce_μB": {"Ba1": 0.09, "Ba2": 0.16, "Al2": 0.14}, "chief_couplings": [{"pair": "Ba2–Al2", "distance_Å": 3.66, "neighbours": 4, "J_meV": 1.43}, {"pair": "Ba2–Al2", "distance_Å": 3.91, "neighbours": 1, "J_meV": 0.28}, {"pair": "Ba1–Al2", "distance_Å": 3.72, "neighbours": 4, "J_meV": 0.27}, {"pair": "Ba2–Ba2", "distance_Å": 4.61, "neighbours": 2, "J_meV": 0.97}, {"pair": "Al2–Al2", "distance_Å": 4.61, "neighbours": 2, "J_meV": 3.14}, {"pair": "Al2–Al2", "distance_Å": 5.31, "neighbours": 1, "J_meV": -2.26}, {"pair": "Al2–Al2", "distance_Å": 7.03, "neighbours": 2, "J_meV": -1.29}, {"pair": "Al2–Al2", "distance_Å": 9.22, "neighbours": 2, "J_meV": 0.92}]}, "structure": {"cell": {"a": 4.612, "b": 5.226, "c": 20.702}, "sites": [["Ba", "2a", 0, 0, 0], ["Ba", "4j", 0.5, 0, 0.1828], ["Al", "4i", 0, 0, 0.4352], ["Al", "4j", 0.5, 0, 0.3719]], "relaxed_in": "r²SCAN", "starting_structure": "a guess, made by putting other elements into a known structure and scaling its cell"}, "ground_state": {"method": "r²SCAN", "program": "dft", "energy_above_hull_meV_per_atom": 78, "magnetic_order": "ferromagnetic", "kind_of_order_is_decided_in_this_method": false}, "notes_on_the_results": {"notes": ["No d or f shell in it has a moment of over 0.25 μB, so the model takes the atoms with the largest moments for its spins. Such moments needn't act as rigid spins, so its temperatures may be far off.", "In this calculation it is a metal.", "All of one atom's couplings add up to: Ba1 +3.37, Ba2 +8.40, Al2 +6.21 meV. The model fades them out between 7 and 14 Å, and each sum is of the faded ones, though the chief couplings are given whole. Couplings that aren't listed change these sums markedly.", "Cooled in UppASD, the model ends in a spiral or canted state, 3.0 meV per spin below this order. That gain is 48.0% of the cooled state's energy. In that state the Al2–Al2 pairs at 5.31 Å that are parallel in this order have a mean cosine of −0.99, and the Al2–Al2 pairs at 7.03 Å that are parallel in this order have a mean cosine of −0.99.", "In a classical Monte Carlo (UppASD) the cooled state orders at 40 K, against 66 K in mean field. Since that state isn't the collinear order that was calculated, neither of its temperatures is given as a value. Couplings from small turns may not hold so far from the calculated order, so they suggest only that turning some spins would lower it. In one direction its order has next to no stiffness, since its layers or chains are hardly coupled or since couplings cancel, and a lone layer or chain of such spins never quite orders. So the Monte Carlo's figure is only an estimate: the temperature at which the order spreads across the finite sample that was simulated, or across one of its layers. Whether and where the real crystal orders would depend on its anisotropy and on quantum fluctuations, which are left out.", "The remaining notes are on the crystal's structure and ground state.", "The magnetic order is undecided, since no order with opposed spins was tried. DFT often gives a metal weak moments that the real one lacks, so this one's may not be real."]}, "run_times": {"this_property": ["r²SCAN single point (7 atoms, 64 k-points, spin-polarised, light settings): 18 s on 4 vCPUs (Intel Xeon).", "r²SCAN single point with exchange couplings (7 atoms, 480 k-points, spin-polarised): 16 min on 16 vCPUs (AMD EPYC).", "UppASD, classical Heisenberg Monte Carlo temperature scan with the model's ground state (5 spins and 572 couplings per cell, supercells of some thousands of spins): 49 s on 16 vCPUs (Intel Xeon).", "Together these used 4.6 vCPU-hours."]}}